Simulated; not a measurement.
{"formula": "Nb2S3", "space_group": "C2/m", "property": "orbital make-up of the electronic states", "method": {"name": "r²SCAN, with Löwdin's projections of the states", "program": "our DFT code", "known_error": "In our tests on 61 crystals, our DFT code and VASP agreed within 0.05 eV on a centre and 1 point on a share nine times in ten, but another choice of orbitals often changes a share by 10 to 60% of itself, and typically moves a centre by 0.1 eV, or by 0.3 for an early metal's d and 0.7 for a metal's p."}, "notes": ["Our DFT code projects the states on free atoms' orbitals, made orthogonal by Löwdin's method, and our own script averages over energy, so counts and shares are approximate.", "A shell's centre is the mean energy of the middle 80% of its filled states, over all its element's atoms, and its marks are the means around their 10% and 90% points. Its count includes its share of the bonds, so a formally empty shell has one too.", "Energies are from the Fermi level, and states are counted down to −17 eV. A shell may have gaps between its marks, so its centre is a mean and needn't be a level. Weight in a distant band can pull a mark far out, and the centre too.", "Densities of states are of both spins, and are converged to about 5%, except beside narrow peaks and in dips. Those at the Fermi level are averaged over about 0.1 eV, so beside a steep edge they take in its tail.", "The rest of the states lies in shells that aren't named, such as most elements' outer s, or in no orbital, as between the atoms. Most metals' empty p shells aren't projected on, so their neighbours' counts and shares take in part of that weight."], "caution": "The crystal's structure or ground state is in some doubt; see the notes after the results.", "structure": {"cell": {"a": 13.47, "b": 3.343, "c": 9.688, "beta": 124.16}, "sites": [["Nb", "4i", 0.1552, 0, 0.3685], ["Nb", "4i", 0.2556, 0, 0.1327], ["S", "4i", 0.0951, 0, 0.8302], ["S", "4i", 0.3661, 0, 0.4616], ["S", "4i", 0.3759, 0, 0.8458]], "relaxed_in": "r²SCAN", "starting_structure": "a guess, made by putting other elements into another crystal's structure, and relaxing or resizing it with learned potentials"}, "values": {"filled_shells": {"Nb 4d": {"electrons_per_atom": 4.1, "centre_eV": -3.19, "lower_mark_eV": null, "upper_mark_eV": -0.5}, "S 3p": {"electrons_per_atom": 4.4, "centre_eV": -4.15, "lower_mark_eV": -6.1, "upper_mark_eV": -1.9}}, "states_at_the_fermi_level_per_eV_per_atom": 0.36, "mean_states_per_eV_per_atom_in_ranges_from_the_fermi_level": {"−1.5 to 0 eV": 0.51, "−0.3 to 0 eV": 0.38, "0 to 0.3 eV": 0.42, "0 to 1.5 eV": 0.35}, "shares_at_the_fermi_level_percent": {"Nb 4d": 77, "S 3p": 19, "the rest": 4}, "states_at_the_fermi_level_per_eV_per_atom_of_its_element": {"Nb 4d": 0.69, "S 3p": 0.12}}, "ground_state": {"method": "r²SCAN", "program": "our DFT code", "energy_above_hull_meV_per_atom": 76, "magnetic_order": "ferromagnetic", "kind_of_order_is_decided_in_this_method": false}, "notes_on_the_results": {"notes": ["Part of Nb 4d lies far down, among the s bands, which pull its lower mark down to −8.9 eV, so that isn't given as a value.", "Within 1.5 eV of the Fermi level the density of states, per eV and atom and averaged over about 0.1 eV, is highest (0.63) at −0.45 eV. It stays above half of that from −1.53 to +0.38 eV, which reaches beyond those 1.5 eV. Within 1.5 eV of the Fermi level it is lowest (0.16) at +0.60 eV.", "The remaining notes are on the crystal's structure and ground state.", "The crystal lies 76 meV per atom above another structure of this formula, one from our own calculations in space group P6_322.", "The magnetic order is undecided, since the lowest states are too close to rank with confidence. DFT often gives a metal weak moments that the real one lacks, so this one's may not be real."]}, "run_times": {"this_property": ["Our DFT code, r²SCAN single point with density of states (10 atoms, 11×11×11 k-mesh, 21×21×21 k-mesh for the density of states, spin-polarised): 4.3 min on 16 vCPUs (AMD EPYC)."]}}